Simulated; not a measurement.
{"reaction": "W(NH2)2Cl4 + NH3 → W(NH2)3Cl3 + HCl", "what": "Protolysis in the gas: the NH2 of NH3 takes the place of Cl on W, and that leaves with its H.", "about": "One reaction of two uncharged molecules in the gas. The first is a precursor for atomic layer or chemical vapour deposition, a fragment of one or the product of its earlier exchanges, and the other a co-reactant, etchant, by-product or radical that it may meet. Such reactions run where doses overlap, and are only analogues of those on a surface. The reaction was listed by rule, so the same pair may react faster in another way, and its molecules may never have been made. Each is taken as a monomer, though some, such as BH3 and many of Al's, dimerise. Formulas show which atoms are joined, and no multiple bonds.", "method": {"program": "PySCF 2.15.1, in Gaussian basis sets with density fitting. Elements beyond Kr have scalar-relativistic core potentials, and lighter ones no relativity.", "search": "The learned potential OrbMol-v2 searched each molecule's shapes, conformers and spins. It sought the path from random guesses with the bonds half made, and by drawing the free molecules together, and followed each saddle down on both sides. Isomers of one complex are taken to interconvert freely.", "structures": "The lowest few forms of each molecule and the lowest path's saddles were relaxed in ωB97X-D3(BJ), in def2-TZVP with def2-SVP on C and H. So were that path's intermediates, and the reactants' complex and the deepest one where the potential binds them by over 34 kJ/mol, in one whole spin. That functional also gave the harmonic vibrations (by finite differences), the dipoles, the Mayer bond orders and the Hirshfeld charges, whose free atoms are spherical, spin-restricted Hartree–Fock ones.", "energies": "Single points on those structures in def2-TZVPD, with no counterpoise correction. ωB97M-V is the main method, and each molecule has the spin that is lowest in it. Open shells are unrestricted, and so is a singlet saddle, pair's complex or molecule with a partly filled d shell, where ωB97X-D3(BJ) finds that lower. Those states were tested for stability only in that functional, from which the others start. The d⁰ molecules of Cr, Ru and Os were tested too, unless a doubt says otherwise, but are taken as open shells only where all four functionals prefer that by 8 kJ/mol or more, since exact exchange favours it. Other singlet molecules are restricted and untested. r²SCAN has no exact exchange, and usually puts barriers too low. Spin–orbit coupling is left out, but for the levels of free O, OH and halogen atoms, which are from separate first-order PBE0 runs in our DFT code.", "CCSD(T)": "On restricted Hartree–Fock orbitals with a frozen core, in def2-TZVPP, plus MP2's change on going to def2-QZVPP. It isn't extrapolated to a complete basis. Transition metals' outer s and p shells, and the d shells of Ga to Br and In to I, are correlated in these valence bases with no counterpoise correction, which overbinds their saddles and complexes (by up to 26 kJ/mol, or 39%, in a few tests in MP2).", "thermal_terms": "Ideal gases at 1 bar, of rigid rotors with unscaled harmonic vibrations, each in one conformer. The entropy of modes under about 100 cm⁻¹ is damped by Grimme's formula. All the methods share these terms.", "rates": "Transition-state theory from the free reactants over each saddle, with Eckart's tunnelling. That is in series with their meeting, as hard spheres 5 Å across, and with the products' parting, by detailed balance with such a meeting (or for a single product, with its falling apart at kT/h). They're forward rates, in the limit of high pressure, with any complex in a steady state. An error of 10 kJ/mol changes one eightfold at 300 °C. The shared entropies' error can be tenfold too, and isn't in the spread."}, "known_errors": ["Against measurements on small molecules, ωB97M-V missed three of our five marks. Its reaction enthalpies are off by 7 kJ/mol on average (8%) in 27 cases with no transition metal, which passed, and by 20 (24%) in 14 with one, which missed. Its 16 rates of abstraction are off threefold on average, which passed. Its 12 other rates are off twentyfold, and their changes between like cases by 106%, which missed. The worst are its only two of transition metals: Ti(NMe2)4 with NH3 is ten million times too slow, for no known reason, and Fe(CO)4 with H2, which changes spin, 20,000 times too fast. Its 20 activation energies are off by 7 kJ/mol (42%), which missed. In that order CCSD(T), which lacks that Ti case, is off by 6%, 16%, elevenfold, eightfold and 21%. Four more cases have no calculated rate. Nearly all the rates are of silanes and germanes, and none is of Mo, W, Ru, Rh or Ir, nor of an exchange between centres, a silylation, an addition to an oxo or a transfer of O.", "In 47 random cases with a rate, most of them small, a separate search from other random starts gave one over ten times higher in 1 (2%), by 300,000 times, and over ten times lower in 2.", "DFT refines only the potential's lowest saddle for a stage, unless that fails. "], "molecules": {"W(NH2)2Cl4": {"spin": "singlet", "reacting_bonds": ["W–Cl 2.31 Å, order 1.06"], "charges_e": ["W +0.60"], "dipole_D": 0.01, "symmetry_number": 4}, "NH3": {"spin": "singlet", "reacting_bonds": ["H–N 1.01 Å, order 1.00"], "dipole_D": 1.7, "symmetry_number": 3}, "W(NH2)3Cl3": {"spin": "singlet", "reacting_bonds": ["W–N 1.93 Å, order 1.35"], "charges_e": ["W +0.64"], "dipole_D": 7.9, "symmetry_number": 3}, "HCl": {"spin": "singlet", "reacting_bonds": ["H–Cl 1.28 Å, order 0.99"], "dipole_D": 1.26, "symmetry_number": 1}}, "reaction_enthalpy_at_298_K_kJ_mol": {"ωB97M-V": 6.8, "PW6B95-D3(BJ)": 16.6, "PBE0-D3(BJ)": 14.4, "r²SCAN-D4": 17.8, "CCSD(T)": 6.5, "range": "11.3 kJ/mol, 91% of their mean size", "signs": "agree"}, "of_which_zero_point_kJ_mol": -4.7, "reaction_entropy_at_298_K_J_mol_K": -5.1, "ωB97M-V_reaction_free_energy_at_1_bar_kJ_mol": {"100 °C": 8.3, "200 °C": 8.0, "300 °C": 7.5, "400 °C": 6.8}, "paths": [{"whole_spin": "singlet", "tries": 264, "path": "The lowest found. A lower one may exist.", "stages": [{"saddle_between": "the reactants' complex and an intermediate that of the reacting bonds has only the old H–N and the new W–N, by descents on the potential, whose saddle is like this one", "imaginary_mode_cm-1": "75i", "enthalpy_over_the_free_reactants_at_298_K_kJ_mol": {"ωB97M-V": 18.6, "PW6B95-D3(BJ)": 27.0, "PBE0-D3(BJ)": 14.1, "r²SCAN-D4": 18.6, "CCSD(T)": 26.8, "range": "12.9 kJ/mol, 61% of their mean size", "signs": "agree"}, "of_which_zero_point_kJ_mol": 9.5, "entropy_at_298_K_J_mol_K": -157.9, "parting": ["W–Cl 3.60 Å, order 0.19", "H–N 1.06 Å, order 0.81"], "forming": ["W–N 2.20 Å, order 0.65", "H–Cl 1.95 Å, order 0.26"], "charge_on_the_first_reactants_atoms_e": -0.22, "structure_Å": "W 0.00 0.00 0.00; Cl -1.01 -0.14 2.15; Cl 2.46 -2.26 -1.35; Cl -1.72 -1.15 -1.03; Cl 0.36 0.88 -2.09; N -0.48 1.81 0.41; H -0.88 2.10 1.29; H -0.44 2.53 -0.29; N 1.83 0.04 0.39; H 2.41 -0.74 -0.02; H 2.34 0.89 0.60; N 0.34 -2.07 0.67; H 1.03 -2.45 -0.05; H 0.78 -2.09 1.58; H -0.51 -2.62 0.70"}, {"saddle_between": "an intermediate that of the reacting bonds has only the old H–N and the new W–N and the products' complex, by descents on the potential, whose saddle is like this one", "imaginary_mode_cm-1": "557i", "enthalpy_over_the_free_reactants_at_298_K_kJ_mol": {"ωB97M-V": 8.1, "PW6B95-D3(BJ)": 13.5, "PBE0-D3(BJ)": -3.8, "r²SCAN-D4": -4.9, "CCSD(T)": 9.9, "range": "18.4 kJ/mol, 229% of their mean size", "signs": "differ"}, "of_which_zero_point_kJ_mol": -4.6, "entropy_at_298_K_J_mol_K": -141.0, "parting": ["W–Cl 4.07 Å, order 0.07", "H–N 1.42 Å, order 0.29"], "forming": ["W–N 2.05 Å, order 0.90", "H–Cl 1.45 Å, order 0.69"], "charge_on_the_first_reactants_atoms_e": -0.12, "structure_Å": "W 0.00 0.00 0.00; Cl 0.48 2.35 -3.29; Cl -1.26 0.37 1.94; Cl 1.93 0.29 1.31; Cl 0.15 -2.27 0.37; N -1.74 0.21 -0.80; H -1.89 0.20 -1.81; H -2.57 0.47 -0.29; N 0.74 -0.40 -1.72; H 0.90 -1.33 -2.06; H 0.88 0.31 -2.44; N 0.36 1.97 -0.44; H 0.46 2.19 -1.84; H -0.44 2.58 -0.29; H 1.18 2.37 -0.02"}], "lowest_complexes_found": [{"what": "the reactants' complex", "enthalpy_over_the_free_reactants_at_298_K_kJ_mol": {"ωB97M-V": -64.6, "PW6B95-D3(BJ)": -56.0, "PBE0-D3(BJ)": -55.9, "r²SCAN-D4": -49.3, "range": "15.3 kJ/mol, 27% of their mean size", "signs": "agree"}, "entropy_at_298_K_J_mol_K": -151.5, "parting": ["W–Cl 2.46 Å, order 0.80", "H–N 1.02 Å, order 0.94"], "forming": ["W–N 2.29 Å, order 0.55", "H–Cl 2.32 Å, order 0.04"], "charge_on_the_first_reactants_atoms_e": -0.23}, {"what": "an intermediate that of the reacting bonds has only the old H–N and the new W–N", "enthalpy_over_the_free_reactants_at_298_K_kJ_mol": {"ωB97M-V": -23.9, "PW6B95-D3(BJ)": -18.2, "PBE0-D3(BJ)": -31.8, "r²SCAN-D4": -30.1, "range": "13.6 kJ/mol, 52% of their mean size", "signs": "agree"}, "entropy_at_298_K_J_mol_K": -138.3, "parting": ["W–Cl 3.90 Å, order 0.07", "H–N 1.04 Å, order 0.87"], "forming": ["W–N 2.23 Å, order 0.60", "H–Cl 2.11 Å, order 0.23"], "charge_on_the_first_reactants_atoms_e": -0.23}]}], "rates": {"°C": [100, 200, 300, 400], "log10_rate_constant_cm3_per_molecule_and_s": {"ωB97M-V": [-17.2, -16.5, -16.0, -15.6], "PW6B95-D3(BJ)": [-18.4, -17.4, -16.7, -16.3], "PBE0-D3(BJ)": [-16.6, -16.0, -15.6, -15.2], "r²SCAN-D4": [-17.2, -16.5, -16.0, -15.6], "CCSD(T)": [-18.4, -17.4, -16.7, -16.2], "range": [1.8, 1.4, 1.1, 1.1]}, "ωB97M-V_log10_chance_per_collision": [-8.0, -7.3, -6.8, -6.5], "ωB97M-V_limited_at_300_°C_by": "a saddle"}, "run_times": ["search over shapes, conformers and spins, with the learned potential OrbMol-v2, 4 runs (2 to 13 atoms): 10 to 61 s each on 4 vCPUs (AMD EPYC, Intel Xeon).", "ωB97X-D3(BJ) relaxations and vibrations, and single points in four functionals, in PySCF, 2 runs (11 to 13 atoms): 1,302 to 1,813 s each on 8 vCPUs (AMD EPYC).", "ωB97X-D3(BJ) relaxations and vibrations, and single points in four functionals, in PySCF, 2 runs (2 to 4 atoms): 8 to 16 s each on 4 vCPUs (AMD EPYC).", "search for a reaction's path, with the learned potential OrbMol-v2, 2 runs (15 atoms): 351 to 386 s each on 16 vCPUs (Intel Xeon).", "ωB97X-D3(BJ) saddle search and vibrations, and single points in four functionals, in PySCF, 2 runs (15 atoms): 980 to 997 s each on 16 vCPUs (AMD EPYC).", "ωB97X-D3(BJ) relaxation of a complex, its vibrations, and single points in four functionals, in PySCF, 2 runs (15 atoms): 852 to 1,646 s each on 16 vCPUs (AMD EPYC).", "CCSD(T) in a triple-zeta basis, and MP2 in that and a quadruple-zeta one, in PySCF, 2 runs (15 atoms): 5,685 to 7,277 s each on 32 vCPUs (AMD EPYC).", "CCSD(T) in a triple-zeta basis, and MP2 in that and a quadruple-zeta one, in PySCF, 2 runs (11 to 13 atoms): 2,826 to 3,569 s each on 16 vCPUs (AMD EPYC, Intel Xeon).", "CCSD(T) in a triple-zeta basis, and MP2 in that and a quadruple-zeta one, in PySCF, 2 runs (2 to 4 atoms): 4 to 8 s each on 4 vCPUs (AMD EPYC)."]}